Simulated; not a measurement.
{"series": "Adsorption of AlMe3 on hexagonal La₂O₃(0001), beyond DFT", "what_changes": "how the surface is ended", "about": "These values are gathered from the members' own records, and the series may have further members that aren't given here. A pair of members is compared in the methods that have both. The methods disagree on it if two put it in opposite orders, each by more than any stated margin, and it's otherwise too close to tell if one is within that margin. Signs are counted likewise. A percentage is null where the mean size is within the margin. Agreement between methods doesn't show that they're right.", "quantities": [{"quantity": "adsorption energy, in eV", "methods_and_checks": ["Plane-wave PAW DFT, with one adsorbate in a periodic slab's cell. A learned potential proposed the poses, r²SCAN+rVV10 relaxed the best, and the other functionals took its lowest structure, which they relaxed again on metals and left as it was elsewhere, so another form may be lower in them. Each value is for the lowest structure found in which the adsorbate stays whole, counted from the clean slab and the free adsorbate, and is negative for binding. A member that reacted in every start, or in effect in its lowest structure, is missing. Reactions weren't searched for and no barrier was calculated, so a member with no remark on a lower product may be only metastable too. Members can also differ in their cell, as each one's coverage shows, and unlike surfaces in their slab's thickness and in how fully they're ended. The methods beyond DFT are single points on r²SCAN+rVV10's structures. The RPA takes the whole slab and PBEsol's orbitals, and rSE adds renormalised single excitations. A CCSD(T)-corrected value is RPA+rSE's on the slab, or failing that r²SCAN+rVV10's, plus CCSD(T)'s difference from it on a capped cluster."], "members": [{"member": "bare hexagonal La₂O₃(0001)", "note": "0.8 per nm²; Al bonded to the surface's O at 1.81 Å; counted from the monomer, though its vapour can be largely dimers; in r²SCAN+rVV10 its class is unchecked against measurements; in RPA+rSE its class is unchecked against measurements", "RPA+rSE": -2.36, "RPA": -2.28, "r²SCAN+rVV10": -2.55, "rev-vdW-DF2": -2.15, "RPBE-D3": -1.95, "HSE06-D3": -2.81, "ωB97M-V": -2.56}, {"member": "hydroxylated hexagonal La₂O₃(0001), with 10.0 OH per nm²", "note": "0.8 per nm²; Al bonded to the surface's O at 1.80 Å, with 3 La–O bonds of the slab opened; counted from a metastable form of the clean slab; counted from the monomer, though its vapour can be largely dimers; in r²SCAN+rVV10 its class is unchecked against measurements; in RPA+rSE its class is unchecked against measurements", "RPA+rSE": -2.27, "RPA": -1.99, "r²SCAN+rVV10": -2.33, "rev-vdW-DF2": -1.9, "RPBE-D3": -1.8, "HSE06-D3": -2.41, "ωB97M-V": -2.38}], "agreement": {"margin": 0.05, "all methods": {"on_each_member's_sign": {"agree": 2, "disagree": 0}, "on_each_pair's_order": {"agree": 1, "disagree": 0}}, "RPA against RPA+rSE": {"on_each_member's_sign": {"agree": 2, "disagree": 0}, "on_each_pair's_order": {"agree": 1, "disagree": 0}, "mean_difference": 0.18, "mean_absolute_difference_as_percent_of_the_mean_size": 7.8, "mean_absolute_difference_in_changes_between_members_as_percent_of_their_mean_size": 222.2}, "r²SCAN+rVV10 against RPA+rSE": {"on_each_member's_sign": {"agree": 2, "disagree": 0}, "on_each_pair's_order": {"agree": 1, "disagree": 0}, "mean_difference": -0.125, "mean_absolute_difference_as_percent_of_the_mean_size": 5.4, "mean_absolute_difference_in_changes_between_members_as_percent_of_their_mean_size": 144.4}, "rev-vdW-DF2 against RPA+rSE": {"on_each_member's_sign": {"agree": 2, "disagree": 0}, "on_each_pair's_order": {"agree": 1, "disagree": 0}, "mean_difference": 0.29, "mean_absolute_difference_as_percent_of_the_mean_size": 12.5, "mean_absolute_difference_in_changes_between_members_as_percent_of_their_mean_size": 177.8}, "RPBE-D3 against RPA+rSE": {"on_each_member's_sign": {"agree": 2, "disagree": 0}, "on_each_pair's_order": {"agree": 1, "disagree": 0}, "mean_difference": 0.44, "mean_absolute_difference_as_percent_of_the_mean_size": 19.0, "mean_absolute_difference_in_changes_between_members_as_percent_of_their_mean_size": 66.7}, "HSE06-D3 against RPA+rSE": {"on_each_member's_sign": {"agree": 2, "disagree": 0}, "on_each_pair's_order": {"agree": 1, "disagree": 0}, "mean_difference": -0.295, "mean_absolute_difference_as_percent_of_the_mean_size": 12.7, "mean_absolute_difference_in_changes_between_members_as_percent_of_their_mean_size": 344.4}, "ωB97M-V against RPA+rSE": {"on_each_member's_sign": {"agree": 2, "disagree": 0}, "on_each_pair's_order": {"agree": 1, "disagree": 0}, "mean_difference": -0.155, "mean_absolute_difference_as_percent_of_the_mean_size": 6.7, "mean_absolute_difference_in_changes_between_members_as_percent_of_their_mean_size": 100.0}}}]}